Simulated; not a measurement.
{"step": "MoCp(CO)* → Mo(Cp)* + CO*", "abbreviations": {"Cp": "cyclopentadienyl, C5H5"}, "face": "Mo(111)", "method": "r²SCAN+rVV10 single points in two plane-wave PAW programs, our DFT code and VASP 6.6.1 (at 600 eV, mostly on its GW or hard potentials, with real-space projectors and from a rough start in RPBE), on a saddle and the minima on its two sides, as rev-vdW-DF2 made them from a learned potential's path. They share the slab of 84 atoms, the k-mesh and the smearing. Both values are without spin, so that they can be compared. rev-vdW-DF2 found no moment at the saddle, though r²SCAN may have a lower, magnetic state. The minima needn't be the lowest states of the reactants and products, and a star marks what is adsorbed. This tests the programs, and says nothing of the functional's own error.", "bonded": {"before": "Mo to 7 Mo; C to 1 Mo; C to 2 Mo", "top": "Mo to 7 Mo; C to 1 Mo; C to 2 Mo", "after": "Mo to 7 Mo; C to 4 Mo; O to 1 Mo"}, "top_above_the_minimum_before_it_eV": {"our DFT code": 0.044, "VASP": 0.044, "difference": "0.000 eV, of values near zero"}, "top_above_the_minimum_after_it_eV": {"our DFT code": 0.73, "VASP": 0.731, "difference": "0.001 eV, 0.1% of their mean size"}, "run_times": ["r²SCAN+rVV10 single point on a slab in our DFT code, with a search for lower electronic states, 3 runs (97 atoms): 299 to 573 s each on 16 vCPUs (Intel Xeon)."]}